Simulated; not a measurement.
{"series": "Ordered monolayers: O–H* + R–Si(OH)₃ → O–Si(OH)₂R* + H₂O; 4H-SiC(0001), with one OH on each top Si atom; 3.05 molecules per nm²", "what_changes": "the tail", "about": "These values are gathered from the members' own records, and the series may have further members that aren't given here. A pair of members is compared in the methods that have both. The methods disagree on it if two put it in opposite orders, each by more than any stated margin, and it's otherwise too close to tell if one is within that margin. Signs are counted likewise. A percentage is null where the mean size is within the margin. Agreement between methods doesn't show that they're right.", "quantities": [{"quantity": "the energy of the equation, per molecule, in eV", "methods_and_checks": ["Plane-wave PAW DFT in VASP 6.6.1, at 0 K with no vibrations. rev-vdW-DF2 relaxed the structures, and r²SCAN+rVV10, optB88-vdW and BEEF-vdW are single points on those. These calculations missed our marks against measured monolayers, as their changes of work function are off by 69 to 87%, mostly too negative, and their energies are unchecked. A second, harder search of 55 random layers found a packing over 0.1 eV lower for 3 of them, by up to 0.3 eV (16%). It moved their changes of work function, which depend strongly on the packing, by about 0.14 eV (12%) on average, and by up to 1.6 eV."], "members": [{"member": "R = 1H,1H,2H,2H-perfluorohexyl", "rev-vdW-DF2": -0.98, "r²SCAN+rVV10": -1.07, "optB88-vdW": -1.33, "BEEF-vdW": -0.67}, {"member": "R = pentafluorophenyl", "rev-vdW-DF2": -0.64, "r²SCAN+rVV10": -0.75, "optB88-vdW": -0.95, "BEEF-vdW": -0.22}, {"member": "R = 1H,1H,2H,2H-perfluorodecyl", "rev-vdW-DF2": -1.17, "r²SCAN+rVV10": -1.33, "optB88-vdW": -1.69, "BEEF-vdW": -1.06}], "agreement": {"margin": 0.1, "all methods": {"on_each_member's_sign": {"agree": 3, "disagree": 0}, "on_each_pair's_order": {"agree": 3, "disagree": 0}}, "r²SCAN+rVV10 against rev-vdW-DF2": {"on_each_member's_sign": {"agree": 3, "disagree": 0}, "on_each_pair's_order": {"agree": 3, "disagree": 0}, "mean_difference": -0.12, "mean_absolute_difference_as_percent_of_the_mean_size": 12.9, "mean_absolute_difference_in_changes_between_members_as_percent_of_their_mean_size": 13.2}, "optB88-vdW against rev-vdW-DF2": {"on_each_member's_sign": {"agree": 3, "disagree": 0}, "on_each_pair's_order": {"agree": 3, "disagree": 0}, "mean_difference": -0.393, "mean_absolute_difference_as_percent_of_the_mean_size": 42.3, "mean_absolute_difference_in_changes_between_members_as_percent_of_their_mean_size": 39.6}, "BEEF-vdW against rev-vdW-DF2": {"on_each_member's_sign": {"agree": 3, "disagree": 0}, "on_each_pair's_order": {"agree": 3, "disagree": 0}, "mean_difference": 0.28, "mean_absolute_difference_as_percent_of_the_mean_size": 30.1, "mean_absolute_difference_in_changes_between_members_as_percent_of_their_mean_size": 58.5}}}, {"quantity": "the change of work function, in eV", "methods_and_checks": ["Plane-wave PAW DFT in VASP 6.6.1, at 0 K with no vibrations. rev-vdW-DF2 relaxed the structures, and r²SCAN+rVV10, optB88-vdW and BEEF-vdW are single points on those. These calculations missed our marks against measured monolayers, as their changes of work function are off by 69 to 87%, mostly too negative, and their energies are unchecked. A second, harder search of 55 random layers found a packing over 0.1 eV lower for 3 of them, by up to 0.3 eV (16%). It moved their changes of work function, which depend strongly on the packing, by about 0.14 eV (12%) on average, and by up to 1.6 eV."], "members": [{"member": "R = 1H,1H,2H,2H-perfluorohexyl", "rev-vdW-DF2": 0.09, "r²SCAN+rVV10": 0.12, "optB88-vdW": 0.09, "BEEF-vdW": 0.11}, {"member": "R = pentafluorophenyl", "rev-vdW-DF2": 0.58, "r²SCAN+rVV10": 0.59, "optB88-vdW": 0.59, "BEEF-vdW": 0.61}, {"member": "R = 1H,1H,2H,2H-perfluorodecyl", "rev-vdW-DF2": 1.08, "r²SCAN+rVV10": 1.11, "optB88-vdW": 1.08, "BEEF-vdW": 1.11}], "agreement": {"margin": 0.3, "all methods": {"on_each_member's_sign": {"agree": 2, "disagree": 0, "too_close_to_tell": 1}, "on_each_pair's_order": {"agree": 3, "disagree": 0}}, "r²SCAN+rVV10 against rev-vdW-DF2": {"on_each_member's_sign": {"agree": 2, "disagree": 0, "too_close_to_tell": 1}, "on_each_pair's_order": {"agree": 3, "disagree": 0}, "mean_difference": 0.0233, "mean_absolute_difference_as_percent_of_the_mean_size": 4.0, "mean_absolute_difference_in_changes_between_members_as_percent_of_their_mean_size": 2.0}, "optB88-vdW against rev-vdW-DF2": {"on_each_member's_sign": {"agree": 2, "disagree": 0, "too_close_to_tell": 1}, "on_each_pair's_order": {"agree": 3, "disagree": 0}, "mean_difference": 0.00333, "mean_absolute_difference_as_percent_of_the_mean_size": 0.6, "mean_absolute_difference_in_changes_between_members_as_percent_of_their_mean_size": 1.0}, "BEEF-vdW against rev-vdW-DF2": {"on_each_member's_sign": {"agree": 2, "disagree": 0, "too_close_to_tell": 1}, "on_each_pair's_order": {"agree": 3, "disagree": 0}, "mean_difference": 0.0267, "mean_absolute_difference_as_percent_of_the_mean_size": 4.6, "mean_absolute_difference_in_changes_between_members_as_percent_of_their_mean_size": 1.0}}}]}